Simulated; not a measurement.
{"series": "Local modes of H_i in rock-salt MgO, by charge", "what_changes": "the charge", "about": "These values are gathered from the members' own records, and the series may have further members that aren't given here. A pair of members is compared in the methods that have both. The methods disagree on it if two put it in opposite orders, each by more than any stated margin, and it's otherwise too close to tell if one is within that margin. Signs are counted likewise. A percentage is null where the mean size is within the margin. Agreement between methods doesn't show that they're right.", "quantities": [{"quantity": "the harmonic wavenumber of the highest local vibrational mode of the defect's light atoms and their neighbours, in cm⁻¹", "methods_and_checks": ["Plane-wave PAW DFT in VASP, by finite displacements, in cells of 64 to 224 sites. Each method relaxes the defect itself, on one fixed lattice. A mode counts as local only outside the host's phonon bands, so a defect with none may still vibrate faster than one whose mode lies in a gap between them. Another method's value is for the mode that is highest in r²SCAN, though it may not be that method's own highest. It's r²SCAN's value times their ratio, which may be from a smaller cell or fewer k-points. A small v is a vacancy. For modes of H, r²SCAN passed a check against 43 measured lines, mostly stretches, in Si, Ge, III–V and II–VI compounds and oxides. Taking the anharmonic fundamental where one is given, it was 3.3% off on average and 12% at worst, and its changes between defects in one host were 15% off, with the right sign in all 61 that were over 3%. Ten of those stretches have only a harmonic value, which was 5% too high on average. With the same anharmonic shifts, HSE06 was about 4% off (mostly too high), PBEsol 6% (mostly too low) and RPBE 3%."], "members": [{"member": "-1", "note": "In r²SCAN it lies 147% above the host's phonon bands. The light atom with the largest share is H (97%), which is nearest to Mg at 1.76 Å and Mg at 1.76 Å.", "r²SCAN": 1737.0, "HSE06": 1716.0, "PBEsol": 1679.0, "RPBE": 1713.0}, {"member": "+1", "note": "In r²SCAN it lies 392% above the host's phonon bands. The light atom with the largest share is H (94%), which is nearest to O at 0.97 Å and Mg at 1.93 Å.", "r²SCAN": 3454.0, "HSE06": 3558.0, "PBEsol": 3218.0, "RPBE": 3318.0}], "agreement": {"margin": 10.0, "all methods": {"on_each_member's_sign": {"agree": 2, "disagree": 0}, "on_each_pair's_order": {"agree": 1, "disagree": 0}}, "HSE06 against r²SCAN": {"on_each_member's_sign": {"agree": 2, "disagree": 0}, "on_each_pair's_order": {"agree": 1, "disagree": 0}, "mean_difference": 41.5, "mean_absolute_difference_as_percent_of_the_mean_size": 2.4, "mean_absolute_difference_in_changes_between_members_as_percent_of_their_mean_size": 7.3}, "PBEsol against r²SCAN": {"on_each_member's_sign": {"agree": 2, "disagree": 0}, "on_each_pair's_order": {"agree": 1, "disagree": 0}, "mean_difference": -147.0, "mean_absolute_difference_as_percent_of_the_mean_size": 5.7, "mean_absolute_difference_in_changes_between_members_as_percent_of_their_mean_size": 10.4}, "RPBE against r²SCAN": {"on_each_member's_sign": {"agree": 2, "disagree": 0}, "on_each_pair's_order": {"agree": 1, "disagree": 0}, "mean_difference": -80.0, "mean_absolute_difference_as_percent_of_the_mean_size": 3.1, "mean_absolute_difference_in_changes_between_members_as_percent_of_their_mean_size": 6.5}}}]}